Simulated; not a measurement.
{"series": "Wet etching by H₃O⁺ (hydrolysis), with 3 further water molecules: M(NH₂)₃–NHM(NH₂)₃", "what_changes": "the element M", "about": "These values are gathered from the members' own records, and the series may have further members that aren't given here. A pair of members is compared in the methods that have both. The methods disagree on it if two put it in opposite orders, each by more than any stated margin, and it's otherwise too close to tell if one is within that margin. Signs are counted likewise. A percentage is null where the mean size is within the margin. Agreement between methods doesn't show that they're right.", "quantities": [{"quantity": "the free-energy barrier at 25 °C, in kJ/mol, as the largest rise from the separate reactants, their complex or an intermediate", "methods_and_checks": ["Each cluster is a free molecule, whose name gives the bond that breaks after a dash, or as atoms 1 and 2 of its SMILES, and one step's rate isn't a film's etch rate. The functionals' values are def2-TZVPD single points by PySCF 2.15.1, in SMD water unless another continuum is named, on B3LYP-D4's structures, which a learned potential proposed, and with B3LYP-D4's vibrations. Any CCSD(T) is Psi4 1.11's DLPNO, with MP2's correction to the basis limit and ωB97M-V's solvation. The separate reactants are the cluster alone, and the etchant with its waters, each at 1 mol/L but for water, which is pure. Every method's barrier is along the path whose top is the lowest found by ωB97M-V, though it may start from a minimum beside that path, and every method's highest free energy is on that same path, which needn't be the lowest by the other methods. These calculations missed their check against measurements. ωB97M-V's barriers are 13 kJ/mol (17%) off on average for molecules in water, and order 49 of 53 clearly different pairs rightly, but its differences are about as far off as the measured ones are large. Against films' etch rates it's 27 kJ/mol (30%) off for Si, Ge and their compounds, and 44 (54%) too low for metals' oxides. It orders only 24 of 35 clear pairs of films rightly, and wrongly makes nitride faster than silica in dilute HF, and Ge slower than Si in H₂O₂.", "Water's own path also runs in such a bath, so a barrier above water's doesn't mean that this etchant slows the step.", {"for": ["Ti(NH₂)₃–NHTi(NH₂)₃", "Hf(NH₂)₃–NHHf(NH₂)₃"], "about": "A metal starts with at most four neighbours here, fewer than it has in many solids, and so may react far more easily than its film. Its levels include its uptake of water, which is taken to be fast, so they aren't like for like with a nonmetal's. It can take up only the case's own few waters, which it shares with any second metal, so it may still have too few."}]}, {"quantity": "the path's highest free energy above the separate reactants at 25 °C, in kJ/mol", "methods_and_checks": ["Each cluster is a free molecule, whose name gives the bond that breaks after a dash, or as atoms 1 and 2 of its SMILES, and one step's rate isn't a film's etch rate. The functionals' values are def2-TZVPD single points by PySCF 2.15.1, in SMD water unless another continuum is named, on B3LYP-D4's structures, which a learned potential proposed, and with B3LYP-D4's vibrations. Any CCSD(T) is Psi4 1.11's DLPNO, with MP2's correction to the basis limit and ωB97M-V's solvation. The separate reactants are the cluster alone, and the etchant with its waters, each at 1 mol/L but for water, which is pure. Every method's barrier is along the path whose top is the lowest found by ωB97M-V, though it may start from a minimum beside that path, and every method's highest free energy is on that same path, which needn't be the lowest by the other methods. These calculations missed their check against measurements. ωB97M-V's barriers are 13 kJ/mol (17%) off on average for molecules in water, and order 49 of 53 clearly different pairs rightly, but its differences are about as far off as the measured ones are large. Against films' etch rates it's 27 kJ/mol (30%) off for Si, Ge and their compounds, and 44 (54%) too low for metals' oxides. It orders only 24 of 35 clear pairs of films rightly, and wrongly makes nitride faster than silica in dilute HF, and Ge slower than Si in H₂O₂.", "Water's own path also runs in such a bath, so a barrier above water's doesn't mean that this etchant slows the step.", {"for": ["Ti(NH₂)₃–NHTi(NH₂)₃", "Hf(NH₂)₃–NHHf(NH₂)₃"], "about": "A metal starts with at most four neighbours here, fewer than it has in many solids, and so may react far more easily than its film. Its levels include its uptake of water, which is taken to be fast, so they aren't like for like with a nonmetal's. It can take up only the case's own few waters, which it shares with any second metal, so it may still have too few."}], "members": [{"member": "Si(NH₂)₃–NHSi(NH₂)₃", "ωB97M-V": -10.4, "PBE0-D3(BJ)": -16.3, "r²SCAN-D4": -15.5, "LC-ωPBE-D3(BJ)": -13.9, "ωB97M-V in C-PCM": -6.4}, {"member": "Ti(NH₂)₃–NHTi(NH₂)₃", "ωB97M-V": -460.7, "PBE0-D3(BJ)": -443.0, "r²SCAN-D4": -462.4, "LC-ωPBE-D3(BJ)": -493.6, "ωB97M-V in C-PCM": -451.8}, {"member": "Hf(NH₂)₃–NHHf(NH₂)₃", "ωB97M-V": -447.7, "PBE0-D3(BJ)": -429.3, "r²SCAN-D4": -455.2, "LC-ωPBE-D3(BJ)": -466.8, "ωB97M-V in C-PCM": -444.3}], "agreement": {"margin": 4.0, "all methods": {"on_each_member's_sign": {"agree": 3, "disagree": 0}, "on_each_pair's_order": {"agree": 3, "disagree": 0}}, "PBE0-D3(BJ) against ωB97M-V": {"on_each_member's_sign": {"agree": 3, "disagree": 0}, "on_each_pair's_order": {"agree": 3, "disagree": 0}, "mean_difference": 10.1, "mean_absolute_difference_as_percent_of_the_mean_size": 4.6, "mean_absolute_difference_in_changes_between_members_as_percent_of_their_mean_size": 5.4}, "r²SCAN-D4 against ωB97M-V": {"on_each_member's_sign": {"agree": 3, "disagree": 0}, "on_each_pair's_order": {"agree": 3, "disagree": 0}, "mean_difference": -4.77, "mean_absolute_difference_as_percent_of_the_mean_size": 1.6, "mean_absolute_difference_in_changes_between_members_as_percent_of_their_mean_size": 1.3}, "LC-ωPBE-D3(BJ) against ωB97M-V": {"on_each_member's_sign": {"agree": 3, "disagree": 0}, "on_each_pair's_order": {"agree": 3, "disagree": 0}, "mean_difference": -18.5, "mean_absolute_difference_as_percent_of_the_mean_size": 6.0, "mean_absolute_difference_in_changes_between_members_as_percent_of_their_mean_size": 6.5}, "ωB97M-V in C-PCM against ωB97M-V": {"on_each_member's_sign": {"agree": 3, "disagree": 0}, "on_each_pair's_order": {"agree": 3, "disagree": 0}, "mean_difference": 5.43, "mean_absolute_difference_as_percent_of_the_mean_size": 1.8, "mean_absolute_difference_in_changes_between_members_as_percent_of_their_mean_size": 1.2}}}]}